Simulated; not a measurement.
{"material": "Pnma LaYO₃(100) on Pbam PbZrO₃(100)", "family": "junctions of semiconductors and insulators", "design": {"substrate": "PbZrO3", "film": "LaYO3", "fit": 1}, "method": "One abrupt interface between two stoichiometric slabs in vacuum, at 0 K, with the film strained to the substrate. Indices are on the axes of each space group's standard setting. Each crystal was relaxed beforehand in r²SCAN+rVV10 in VASP. The learned potential PET-MAD ranked its faces and endings, and with D3 chose the arrangement, and but for magnetic metals and some other magnets set the film's thinning and inner displacements and each slab's far face, which DFT holds as they are. r²SCAN+rVV10 in our DFT code (PAW, 480 eV, dipole correction) relaxed up to 6 Å on each side of the interface, and the same atoms of each slab alone, for up to three pairs of endings. The values are those of the pair with the highest work of separation less the cost of its two cuts, which is the potential's less what the bare slabs gain in DFT. Band edges are those of the unstrained bulk crystals in HSE06, plus any spin–orbit shift from r²SCAN in VASP, lined up by the atoms' potentials in each slab's middle, and followed to the interface along any field there.", "check_against_measurements": {"summary": "The valence offsets were compared with published measurements on 103 pairs, whatever face was measured, and the conduction offsets on 40, many of them derived from measured gaps. They were 0.91 and 0.93 eV off (root mean square). Half of the valence offsets were within 0.38 eV, but 19 missed by over 1 eV, and the worst by 3.9 eV. Sorted afterwards, those with a face that is said to be made neutral by a partly filled plane, or with a warning of a field, did no better than predicting no change, and those with a gap of over 6 eV were about 1.2 eV off. The work and the dipole are unchecked. About a fifth of the library was added after this comparison: most of its magnets, ordered alloys and semimetals, every crystal of over 24 atoms, and those with Pr, Nd or a noble gas.", "properties": {"valence offset": {"bar": "missed, with a mean error in a change of 0.92 eV, against a bar of 0.35 and 1.76 for predicting no change", "least_change_taken_as_resolved": "0.95 eV"}, "conduction offset": {"bar": "missed, with a mean error in a change of 0.70 eV, against a bar of 0.35 and 1.42 for predicting no change", "least_change_taken_as_resolved": "0.95 eV"}}}, "warnings": ["Only those faces of PbZrO₃ that have small cells were tried, so it may have one of lower energy.", "Nothing tests how far the two crystals would react in time, or whether this interface could be grown. Other faces, endings or oxygen contents can give very different values."], "caution": "Some of these results are doubtful; see the notes after them.", "substrate": {"formula": "PbZrO3", "space_group": "Pbam", "lattice_lengths_A": [5.88, 11.804, 8.193], "face": "(100)", "cells_in_the_ending": 1, "outer_planes_before_relaxing": "O₂, Pb₂Zr₂ at 0.4 Å, O₆ at 1.7 Å, O₂ at 1.9 Å (the cut goes through a plane of Pb₃Zr₄O₃, and leaves it partly filled, with Pb₂Zr₂O)", "on_the_relaxed_bare_face": "each element's outermost atom lies at a depth of 0.0 Å for O, 0.6 Å for Zr and 0.9 Å for Pb", "hse06_gap_eV": 3.53, "r2scan_rvv10_gap_without_spin_orbit_coupling_eV": 3.12, "spin_orbit_coupling_included": true, "bare_ionisation_energy_eV": 5.57, "bare_electron_affinity_eV": 2.03}, "film": {"formula": "LaYO3", "space_group": "Pnma", "lattice_lengths_A": [6.075, 8.487, 5.868], "face": "(100)", "cells_in_the_ending": 1, "outer_planes_before_relaxing": "O₂, LaO at 0.8 Å, Y₂ at 1.2 Å, LaO at 1.5 Å", "on_the_relaxed_bare_face": "each element's outermost atom lies at a depth of 0.0 Å for O, 0.7 Å for La and 0.9 Å for Y", "note": "The lattice lengths are the unstrained crystal's, and the bare levels the strained film's.", "hse06_gap_eV": 6.36, "r2scan_rvv10_gap_without_spin_orbit_coupling_eV": 4.99, "spin_orbit_coupling_included": true, "bare_ionisation_energy_eV": 6.66, "bare_electron_affinity_eV": 0.31}, "fit": "2 cells of LaYO₃(100) on 1 of PbZrO₃(100), with [010] along [001], in 96.7 Å² and 260 atoms; the film is strained by +0.6% and −3.5% in the plane and +1.2% along its normal", "values": {"valence_offset_eV": -1.85, "conduction_offset_eV": 0.97, "work_of_separation_J_per_m2": 0.97, "shortest_distance_across_A": 2.11, "interface_dipole_eV": -0.75, "alignment": "straddling (type I), with the lower conduction edge in PbZrO₃ and the higher valence edge in PbZrO₃"}, "standard_errors": {}, "definitions": {"valence_offset_eV": "The film's valence edge less the substrate's.", "conduction_offset_eV": "The film's conduction edge less the substrate's.", "work_of_separation_J_per_m2": "The energy to part the interface into two relaxed slabs, with the film still strained.", "shortest_distance_across_A": "The shortest distance between an atom of the substrate and one of the film.", "interface_dipole_eV": "How far joining raises the film's levels against the substrate's, from where a common vacuum level puts them."}, "search": ["the learned potential PET-MAD, with D3's dispersion, relaxed 32 placings of 2 pairs of endings, and has a work of separation of 1.04 J/m² for this one", "PbZrO₃ ends, before relaxing and in one cell of its face, in O₂, Pb₂Zr₂ at 0.4 Å, O₆ at 1.7 Å, O₂ at 1.9 Å (the cut goes through a plane of Pb₃Zr₄O₃, and leaves it partly filled, with Pb₂Zr₂O)", "LaYO₃ ends, before relaxing and in one cell of its face, in O₂, LaO at 0.8 Å, Y₂ at 1.2 Å, LaO at 1.5 Å"], "other_endings": ["in the same DFT with PbZrO₃ ending in PbO₂, PbZr₂ at 0.4 Å, O₆ at 1.7 Å, O₂ at 1.9 Å (the cut goes through a plane of Pb₂Zr₄O₂, and leaves it partly filled, with PbZr₂O₂), which ranks 0.04 J/m² behind: valence offset −1.58 eV, conduction offset +1.24 eV, dipole −0.46 eV and work of separation 0.93 J/m², with a bare ionisation energy of 5.54 eV for PbZrO₃ and O–Zr nearest across (its joined cell's furthest atom, of O, moved 0.80 Å)"], "bonding": "shortest distance across 2.11 Å (O–Zr, the film's atom first); contacts within 1.17 times their covalent radii and 0.7 Å of both atoms' shortest: O–Zr 2.1 per nm² at 2.11 Å, La–O 2.1 per nm² at 2.32–2.69 Å, Y–Pb 4.1 per nm² at 3.73–3.87 Å, La–Pb 1.0 per nm² at 4.10 Å", "structure": {"cell_A": [[8.193, 0.0, 0.0], [0.0, 11.804, 0.0], [0.0, 0.0, 53.76]], "symbols": "O O Zr Zr Pb Pb O O O O O O O O O Pb Pb O Zr Zr Zr Zr O Pb Pb O O O O O O O O O O Pb Pb O Zr Zr Zr Zr O Pb Pb O O O O O O O O O O Pb Pb O Zr Zr Zr Zr O Pb Pb O O O O O O O O O O Pb Pb O Zr Zr Zr Zr O Pb Pb O O O O O O O O O O Pb Pb O Zr Zr Zr Zr O Pb Pb O O O O O O O O O O Pb Pb O Zr Zr Zr Zr O Pb Pb O O O O O O O O O Pb Pb Zr Zr O O O O O La Y Y La O O O O O O La Y Y La O O O O O O La Y Y La O O O O O O La Y Y La O O O O O O La Y Y La O O O O O O La Y Y La O O O O O O La Y Y La O O O O O O La Y Y La O O O O O O La Y Y La O O O O O O La Y Y La O O O O O O La Y Y La O O O O O O La Y Y La O O O", "substrate_atoms": 140, "positions_from_the_learned_potential_A": [[0.01, 1.43, 6.9], [4.1, 1.38, 6.97], [2.07, 1.3, 7.52], [6.13, 1.26, 7.51], [8.16, 4.05, 7.66], [4.18, 4.57, 7.72], [1.9, 2.95, 8.53], [6.3, 2.93, 8.49], [5.84, 5.67, 8.68], [2.52, 5.72, 8.71], [6.1, 11.78, 8.88], [2.06, 11.71, 8.8], [6.6, 8.8, 8.99], [1.73, 8.58, 9.21], [0.02, 4.57, 9.88], [3.66, 7.38, 9.86], [8.13, 7.49, 8.37], [4.12, 3.99, 10.1], [6.16, 10.19, 10.27], [1.99, 10.26, 10.29], [6.13, 4.52, 10.36], [2.07, 4.44, 10.33], [4.07, 9.98, 10.44], [8.17, 1.46, 10.6], [4.15, 1.39, 10.64], [8.19, 10.74, 10.71], [6.38, 2.8, 11.55], [1.81, 2.85, 11.6], [2.43, 0.03, 11.76], [5.75, 0.02, 11.77], [2.3, 5.98, 11.64], [5.98, 5.85, 11.81], [1.86, 9.05, 12.05], [6.35, 9.03, 12.02], [0.0, 1.11, 12.94], [4.1, 10.35, 12.95], [0.0, 10.28, 13.0], [4.1, 1.86, 13.08], [2.05, 7.37, 13.19], [6.14, 7.37, 13.19], [2.05, 1.47, 13.29], [6.14, 1.47, 13.29], [4.1, 7.76, 13.39], [0.0, 4.38, 13.47], [4.1, 4.45, 13.52], [0.0, 7.01, 13.53], [1.79, 3.09, 14.52], [6.41, 3.09, 14.52], [5.75, 5.9, 14.71], [2.44, 5.9, 14.71], [5.96, 0.0, 14.71], [2.23, 0.0, 14.71], [6.41, 8.72, 14.89], [1.79, 8.72, 14.89], [0.0, 4.79, 15.88], [4.1, 7.35, 15.89], [0.0, 7.42, 15.94], [4.1, 4.04, 16.02], [6.14, 10.34, 16.13], [2.05, 10.34, 16.13], [6.14, 4.43, 16.23], [2.05, 4.43, 16.23], [4.1, 9.95, 16.33], [0.0, 1.52, 16.41], [4.1, 1.45, 16.46], [0.0, 10.69, 16.47], [6.41, 2.82, 17.46], [1.79, 2.82, 17.46], [2.44, 0.0, 17.65], [5.75, 0.0, 17.65], [2.23, 5.9, 17.65], [5.96, 5.9, 17.65], [1.79, 8.99, 17.83], [6.41, 8.99, 17.83], [0.0, 1.11, 18.82], [4.1, 10.35, 18.83], [0.0, 10.28, 18.88], [4.1, 1.86, 18.96], [2.05, 7.37, 19.07], [6.14, 7.37, 19.07], [2.05, 1.47, 19.17], [6.14, 1.47, 19.17], [4.1, 7.76, 19.27], [0.0, 4.38, 19.36], [4.1, 4.45, 19.4], [0.0, 7.01, 19.41], [1.79, 3.09, 20.4], [6.41, 3.09, 20.4], [5.75, 5.9, 20.59], [2.44, 5.9, 20.59], [5.96, 0.0, 20.59], [2.23, 0.0, 20.59], [6.41, 8.72, 20.77], [1.79, 8.72, 20.77], [0.0, 4.79, 21.76], [4.1, 7.35, 21.78], [0.0, 7.42, 21.82], [4.1, 4.04, 21.9], [6.14, 10.34, 22.01], [2.05, 10.34, 22.01], [6.14, 4.43, 22.11], [2.05, 4.43, 22.11], [4.1, 9.95, 22.21], [8.16, 1.53, 22.36], [4.04, 1.42, 22.4], [8.19, 10.66, 22.34], [6.48, 2.96, 23.52], [1.82, 2.8, 23.32], [2.42, 0.0, 23.51], [5.77, 0.04, 23.48], [2.28, 5.87, 23.57], [6.0, 6.03, 23.37], [1.81, 9.0, 23.7], [6.32, 9.08, 23.78], [8.18, 1.06, 24.64], [4.16, 10.36, 24.63], [8.17, 10.3, 24.7], [4.08, 1.77, 24.91], [2.08, 7.38, 24.93], [6.09, 7.3, 24.91], [1.99, 1.49, 25.09], [6.13, 1.52, 25.15], [4.09, 7.84, 25.12], [7.95, 4.26, 25.58], [3.64, 4.37, 25.4], [8.18, 7.26, 25.29], [1.74, 3.14, 26.16], [6.65, 2.8, 26.54], [5.7, 5.9, 26.33], [2.45, 6.02, 26.46], [6.07, 11.66, 26.4], [2.07, 0.03, 26.54], [6.32, 8.58, 26.86], [1.83, 8.69, 26.75], [4.18, 7.03, 27.54], [0.04, 7.49, 27.51], [6.08, 10.35, 27.79], [2.11, 10.39, 27.79], [4.09, 9.98, 28.19], [0.0, 9.96, 28.4], [1.91, 8.12, 46.86], [6.29, 8.12, 46.85], [0.0, 10.99, 46.47], [4.1, 1.48, 46.24], [6.25, 10.12, 45.95], [1.95, 10.12, 45.95], [0.01, 7.25, 45.86], [4.1, 9.64, 45.74], [2.62, 0.19, 44.82], [5.57, 0.19, 44.82], [1.54, 9.21, 44.06], [6.65, 9.22, 44.05], [0.0, 0.62, 43.4], [4.1, 10.4, 43.31], [6.16, 1.41, 42.97], [2.04, 1.41, 42.97], [8.19, 10.22, 42.58], [4.1, 8.09, 42.62], [2.6, 11.41, 41.77], [5.61, 11.39, 41.78], [1.51, 8.45, 41.05], [6.69, 8.45, 41.05], [0.01, 11.08, 40.26], [4.1, 1.36, 40.2], [6.15, 10.29, 39.87], [2.05, 10.29, 39.87], [0.01, 7.41, 39.55], [4.1, 9.5, 39.49], [2.59, 0.33, 38.71], [5.6, 0.31, 38.69], [1.51, 9.17, 37.98], [6.69, 9.18, 37.97], [0.01, 0.64, 37.19], [4.11, 10.36, 37.12], [6.15, 1.43, 36.8], [2.05, 1.43, 36.8], [0.0, 10.21, 36.48], [4.1, 8.12, 36.41], [2.6, 11.41, 35.62], [5.61, 11.39, 35.63], [1.51, 8.45, 34.9], [6.69, 8.45, 34.9], [0.0, 11.07, 33.95], [4.1, 1.36, 34.07], [6.13, 10.27, 33.72], [2.07, 10.27, 33.73], [0.01, 7.39, 33.43], [4.1, 9.52, 33.31], [2.53, 0.35, 32.55], [5.66, 0.35, 32.54], [1.55, 9.06, 31.86], [6.69, 9.05, 31.88], [8.19, 0.98, 30.84], [4.08, 10.19, 30.84], [6.03, 1.38, 30.68], [2.16, 1.39, 30.71], [0.0, 10.44, 30.7], [4.1, 8.0, 30.43], [2.18, 11.15, 29.75], [6.0, 11.14, 29.74], [1.91, 2.22, 46.86], [6.29, 2.22, 46.85], [0.0, 5.09, 46.47], [4.1, 7.38, 46.24], [6.25, 4.22, 45.95], [1.95, 4.22, 45.95], [0.01, 1.35, 45.86], [4.1, 3.73, 45.74], [2.62, 6.09, 44.82], [5.57, 6.09, 44.82], [1.54, 3.31, 44.06], [6.65, 3.32, 44.05], [0.0, 6.52, 43.4], [4.1, 4.49, 43.31], [6.16, 7.31, 42.97], [2.04, 7.31, 42.97], [8.19, 4.32, 42.58], [4.1, 2.19, 42.62], [2.6, 5.51, 41.77], [5.61, 5.49, 41.78], [1.51, 2.54, 41.05], [6.69, 2.55, 41.05], [0.01, 5.18, 40.26], [4.1, 7.26, 40.2], [6.15, 4.38, 39.87], [2.05, 4.39, 39.87], [0.01, 1.51, 39.55], [4.1, 3.6, 39.49], [2.59, 6.24, 38.71], [5.6, 6.21, 38.69], [1.51, 3.27, 37.98], [6.69, 3.28, 37.97], [0.01, 6.55, 37.19], [4.11, 4.46, 37.12], [6.15, 7.34, 36.8], [2.05, 7.34, 36.8], [0.0, 4.31, 36.48], [4.1, 2.22, 36.41], [2.6, 5.51, 35.62], [5.61, 5.49, 35.63], [1.51, 2.54, 34.9], [6.69, 2.55, 34.9], [0.0, 5.13, 34.11], [4.1, 7.29, 34.09], [6.14, 4.36, 33.7], [2.06, 4.36, 33.7], [0.0, 1.59, 33.34], [4.1, 3.54, 33.29], [2.54, 6.28, 32.67], [5.62, 6.25, 32.65], [1.47, 3.2, 31.83], [6.68, 3.22, 31.79], [0.01, 6.53, 31.07], [4.12, 4.36, 30.84], [6.09, 7.16, 30.78], [2.11, 7.15, 30.78], [8.19, 4.39, 30.24], [4.1, 2.19, 30.17], [2.22, 5.2, 29.82], [5.98, 5.24, 29.78]], "relaxed_positions_A": [[0.01, 1.43, 6.9], [4.1, 1.38, 6.97], [2.07, 1.3, 7.52], [6.13, 1.26, 7.51], [8.16, 4.05, 7.66], [4.18, 4.57, 7.72], [1.9, 2.95, 8.53], [6.3, 2.93, 8.49], [5.84, 5.67, 8.68], [2.52, 5.72, 8.71], [6.1, 11.78, 8.88], [2.06, 11.71, 8.8], [6.6, 8.8, 8.99], [1.73, 8.58, 9.21], [0.02, 4.57, 9.88], [3.66, 7.38, 9.86], [8.13, 7.49, 8.37], [4.12, 3.99, 10.1], [6.16, 10.19, 10.27], [1.99, 10.26, 10.29], [6.13, 4.52, 10.36], [2.07, 4.44, 10.33], [4.07, 9.98, 10.44], [8.17, 1.46, 10.6], [4.15, 1.39, 10.64], [8.19, 10.74, 10.71], [6.38, 2.8, 11.55], [1.81, 2.85, 11.6], [2.43, 0.03, 11.76], [5.75, 0.02, 11.77], [2.3, 5.98, 11.64], [5.98, 5.85, 11.81], [1.86, 9.05, 12.05], [6.35, 9.03, 12.02], [0.0, 1.11, 12.94], [4.1, 10.35, 12.95], [0.0, 10.28, 13.0], [4.1, 1.86, 13.08], [2.05, 7.37, 13.19], [6.14, 7.37, 13.19], [2.05, 1.47, 13.29], [6.14, 1.47, 13.29], [4.1, 7.76, 13.39], [0.0, 4.38, 13.47], [4.1, 4.45, 13.52], [0.0, 7.01, 13.53], [1.79, 3.09, 14.52], [6.41, 3.09, 14.52], [5.75, 5.9, 14.71], [2.44, 5.9, 14.71], [5.96, 0.0, 14.71], [2.23, 0.0, 14.71], [6.41, 8.72, 14.89], [1.79, 8.72, 14.89], [0.0, 4.79, 15.88], [4.1, 7.35, 15.89], [0.0, 7.42, 15.94], [4.1, 4.04, 16.02], [6.14, 10.34, 16.13], [2.05, 10.34, 16.13], [6.14, 4.43, 16.23], [2.05, 4.43, 16.23], [4.1, 9.95, 16.33], [0.0, 1.52, 16.41], [4.1, 1.45, 16.46], [0.0, 10.69, 16.47], [6.41, 2.82, 17.46], [1.79, 2.82, 17.46], [2.44, 0.0, 17.65], [5.75, 0.0, 17.65], [2.23, 5.9, 17.65], [5.96, 5.9, 17.65], [1.79, 8.99, 17.83], [6.41, 8.99, 17.83], [0.0, 1.11, 18.82], [4.1, 10.35, 18.83], [0.0, 10.28, 18.88], [4.1, 1.86, 18.96], [2.05, 7.37, 19.07], [6.14, 7.37, 19.07], [2.05, 1.47, 19.17], [6.14, 1.47, 19.17], [4.1, 7.76, 19.27], [0.0, 4.38, 19.36], [4.1, 4.45, 19.4], [0.0, 7.01, 19.41], [1.79, 3.09, 20.4], [6.41, 3.09, 20.4], [5.75, 5.9, 20.59], [2.44, 5.9, 20.59], [5.96, 0.0, 20.59], [2.23, 0.0, 20.59], [6.41, 8.72, 20.77], [1.79, 8.72, 20.77], [0.0, 4.79, 21.76], [4.1, 7.35, 21.78], [0.0, 7.42, 21.82], [4.1, 4.04, 21.9], [6.14, 10.34, 22.01], [2.05, 10.34, 22.01], [6.14, 4.43, 22.11], [2.05, 4.43, 22.11], [4.1, 9.95, 22.21], [8.17, 1.52, 22.35], [4.04, 1.41, 22.38], [8.19, 10.64, 22.37], [6.51, 2.96, 23.53], [1.8, 2.8, 23.33], [2.42, 0.01, 23.5], [5.77, 0.05, 23.47], [2.29, 5.86, 23.59], [6.0, 6.04, 23.38], [1.85, 9.01, 23.72], [6.31, 9.09, 23.8], [8.18, 1.03, 24.64], [4.16, 10.34, 24.63], [8.17, 10.29, 24.71], [4.08, 1.76, 24.89], [2.09, 7.37, 24.94], [6.1, 7.29, 24.91], [1.99, 1.46, 25.09], [6.13, 1.5, 25.14], [4.1, 7.83, 25.17], [7.92, 4.21, 25.47], [3.61, 4.35, 25.37], [8.19, 7.25, 25.29], [1.74, 3.13, 26.13], [6.66, 2.78, 26.51], [5.74, 5.89, 26.34], [2.46, 6.0, 26.47], [6.07, 11.63, 26.39], [2.07, -0.0, 26.53], [6.34, 8.58, 26.89], [1.83, 8.67, 26.8], [4.19, 7.0, 27.54], [0.03, 7.44, 27.51], [6.08, 10.35, 27.8], [2.11, 10.38, 27.81], [4.09, 9.98, 28.2], [0.01, 9.95, 28.46], [1.91, 8.18, 46.86], [6.29, 8.18, 46.86], [0.0, 11.05, 46.47], [4.1, 1.54, 46.24], [6.25, 10.18, 45.96], [1.94, 10.18, 45.95], [0.0, 7.31, 45.86], [4.1, 9.7, 45.75], [2.62, 0.25, 44.82], [5.57, 0.25, 44.82], [1.54, 9.28, 44.06], [6.64, 9.28, 44.06], [-0.0, 0.68, 43.4], [4.1, 10.46, 43.31], [6.15, 1.47, 42.98], [2.04, 1.47, 42.98], [8.19, 10.28, 42.59], [4.1, 8.15, 42.63], [2.6, 11.47, 41.77], [5.61, 11.45, 41.78], [1.5, 8.51, 41.05], [6.69, 8.52, 41.05], [0.0, 11.14, 40.27], [4.09, 1.42, 40.2], [6.15, 10.35, 39.88], [2.05, 10.35, 39.88], [0.01, 7.47, 39.56], [4.1, 9.56, 39.49], [2.58, 0.4, 38.71], [5.6, 0.37, 38.7], [1.51, 9.23, 37.98], [6.69, 9.24, 37.97], [0.0, 0.71, 37.19], [4.11, 10.42, 37.12], [6.15, 1.49, 36.8], [2.05, 1.49, 36.8], [-0.0, 10.28, 36.48], [4.1, 8.19, 36.42], [2.6, 11.47, 35.62], [5.61, 11.45, 35.63], [1.5, 8.51, 34.9], [6.69, 8.52, 34.91], [0.0, 11.13, 33.94], [4.1, 1.42, 34.06], [6.13, 10.33, 33.73], [2.06, 10.32, 33.73], [0.0, 7.45, 33.42], [4.1, 9.6, 33.35], [2.54, 0.38, 32.52], [5.66, 0.39, 32.51], [1.54, 9.1, 31.89], [6.66, 9.1, 31.89], [8.19, 1.07, 30.81], [4.1, 10.26, 30.88], [6.04, 1.44, 30.65], [2.16, 1.44, 30.67], [0.0, 10.5, 30.71], [4.1, 8.05, 30.52], [2.19, 11.19, 29.75], [6.0, 11.2, 29.74], [1.91, 2.28, 46.86], [6.29, 2.28, 46.86], [0.0, 5.15, 46.47], [4.1, 7.44, 46.24], [6.25, 4.28, 45.96], [1.94, 4.28, 45.95], [0.0, 1.41, 45.86], [4.1, 3.79, 45.75], [2.62, 6.16, 44.82], [5.57, 6.15, 44.82], [1.54, 3.37, 44.06], [6.64, 3.38, 44.06], [-0.0, 6.59, 43.4], [4.1, 4.55, 43.31], [6.15, 7.37, 42.98], [2.04, 7.37, 42.98], [8.19, 4.38, 42.59], [4.1, 2.25, 42.63], [2.6, 5.57, 41.77], [5.61, 5.55, 41.78], [1.5, 2.61, 41.05], [6.69, 2.61, 41.05], [0.0, 5.24, 40.27], [4.09, 7.32, 40.2], [6.15, 4.45, 39.88], [2.05, 4.45, 39.88], [0.01, 1.57, 39.56], [4.1, 3.66, 39.49], [2.58, 6.3, 38.71], [5.6, 6.27, 38.7], [1.51, 3.33, 37.98], [6.69, 3.34, 37.97], [0.0, 6.61, 37.19], [4.11, 4.52, 37.12], [6.15, 7.4, 36.8], [2.05, 7.4, 36.8], [-0.0, 4.37, 36.48], [4.1, 2.28, 36.42], [2.6, 5.57, 35.62], [5.61, 5.55, 35.63], [1.5, 2.61, 34.9], [6.69, 2.61, 34.91], [0.0, 5.18, 34.1], [4.09, 7.35, 34.06], [6.14, 4.42, 33.71], [2.06, 4.42, 33.72], [-0.0, 1.64, 33.33], [4.1, 3.61, 33.33], [2.55, 6.3, 32.63], [5.64, 6.3, 32.63], [1.5, 3.23, 31.86], [6.68, 3.24, 31.85], [0.0, 6.62, 31.08], [4.1, 4.44, 30.88], [6.1, 7.23, 30.74], [2.1, 7.22, 30.74], [8.19, 4.44, 30.31], [4.09, 2.26, 30.22], [2.21, 5.25, 29.84], [5.98, 5.27, 29.82]], "largest_force_eV_per_A": 0.056}, "notes_on_the_results": {"warnings": ["PbZrO₃'s bare levels, and so the dipole, are those of its partly filled plane, and may be far from a real surface's. So may the line-up, where the crystals hardly bond."]}, "run_times": ["structure search with the learned potential PET-MAD and D3 (260 atoms): 1,123 s on 16 vCPUs (AMD EPYC).", "r²SCAN+rVV10 potentials and edges of a bulk crystal in our DFT code, 2 runs (20 to 40 atoms): 8 to 16 s each on 16 vCPUs (AMD EPYC, Intel Xeon).", "HSE06 band edges of a bulk crystal in our DFT code, 2 runs (20 to 40 atoms): 29 to 50 s each on 60 vCPUs (AMD EPYC).", "r²SCAN+rVV10 relaxation of a slab in our DFT code, 5 runs (120 to 260 atoms): 90 to 864 s each on 16 vCPUs (Intel Xeon).", "r²SCAN+rVV10 single point of a slab in our DFT code, 2 runs (260 atoms): 301 to 306 s each on 60 vCPUs (Intel Xeon).", "r²SCAN+rVV10 single point of a slab in our DFT code, 3 runs (120 to 140 atoms): 97 to 196 s each on 16 vCPUs (Intel Xeon)."]}